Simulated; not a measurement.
{"subject": "Segregation of Ag to the Σ13 (431)[-111] symmetric tilt boundary of Mo (bcc)", "series": ["Guests at the Σ13 (431)[-111] symmetric tilt boundary of Mo (bcc), in which the guest changes", "Ag at the grain boundaries of Mo (bcc), in which the boundary changes", "Ag at the Σ13 (431)[-111] symmetric tilt boundary of bcc metals, in which the host changes"], "method": "Plane-wave PAW r²SCAN, at a cutoff of 450 eV, with no spin–orbit coupling, zero-point energy or entropy. The periodic cell has 160 sites and one guest for every 1.01 nm² of the boundary, 10.3 Å from its images. Its size is fixed, and its second boundary, whose atoms are held, is 12.6 Å away. The learned potential PET-MAD proposed forms at the boundary from 21 starts. r²SCAN relaxed 6 of those forms, mostly the likeliest to be lowest. The perfect crystal, in a cell of 128 sites, was searched likewise. The starts had the guest both on sites and in holes, and an atom that it replaces goes to the perfect crystal. A guest beside a vacancy wasn't tried, and a large one may lie lower there. Relaxations ran to 0.015 eV/Å, looser than the program's default, on 4 k-points with a Gaussian smearing of 0.25 eV. Each energy is a single point on 24 k-points, at a smearing of 0.15 eV, with a search for lower electronic states, extrapolated to no smearing. In those the program solves a few k-points and interpolates to the rest, which isn't its default, and the search's trials take a coarser mesh. The other cells' meshes are about as dense. The other methods are such single points on r²SCAN's lowest structures, scaled to their own volume of Mo: PBEsol (330 eV, lengths × 0.9932) and RPBE (330 eV, lengths × 1.008). Neighbours are an element's atoms up to 1.25 times as far as its nearest. A segregation energy is a form's energy less that of the guest's lowest form in the perfect crystal, so a negative one means that the boundary binds it. Whether the guest would dissolve or precipitate isn't tested.", "known_errors": "In our tests on 14 cases in metals, twice the area moved the lowest segregation energy by 0.04 eV on average (6% of the mean size, and at most 0.20 eV), and the change in the work of separation by 0.05 eV on average (5% of the mean size, and at most 0.39 eV). Harder searches on other potentials found a form over 0.05 eV lower, in the bulk or at the boundary, in none of 40 random cases, and on the faces in 1 of 40.", "lab_check": "This sort missed its lab check, of segregation energies in metals. Differences between guests' enthalpies in one metal were off by 0.43 eV, or 139% of their measured size. The median of three of our higher-energy boundaries stood for a polycrystal. Ours is the lowest site's energy at 0 K, while a measurement is made hot, and averages over many sites.", "clean_boundary": {"method": "r²SCAN", "crystal": "bcc", "sigma": 13, "disorientation_deg": 27.8, "energy_J_m2": 1.931, "excess_volume_A": 0.25, "work_of_separation_J_m2": 4.53, "roomiest_hole_radius_A": 2.06, "roomiest_hole_radius_in_the_bulk_A": 1.76, "repeat_in_coincidence_cells": 1, "found_by": "A search of 2,399 trials on interatomic potentials, ranked by the learned PET-MAD, varied the grains' slide, the boundary's number of atoms and its repeat, at the crystal's composition. r²SCAN relaxed the lowest candidates, and this is the lowest of those that ended soundly, or the simplest that ties with it."}, "in_the_perfect_crystal": [{"form": "in place of Mo", "r²SCAN": {"site_without_the_guest": {"neighbours": "14 Mo at a mean 2.91 Å", "Voronoi_volume_A3": 15.6}, "guest_to_neighbours_A": {"Mo": [2.79, 2.79, 2.79, 2.79, 2.79, 2.79, 2.79, 2.79, 3.11, 3.11, 3.12, 3.12, 3.12, 3.12]}, "guest_Voronoi_volume_A3": 16.3, "largest_move_of_the_host_A": 0.06, "guest_Bader_charge_e": -0.61}}], "at_the_boundary": [{"form": "in place of Mo, 0.9 Å from the plane (the roomiest site)", "such_places_per_nm2": 7.9, "r²SCAN": {"site_without_the_guest": {"neighbours": "12 Mo at a mean 2.95 Å", "Voronoi_volume_A3": 17.7}, "guest_to_neighbours_A": {"Mo": [2.74, 2.81, 2.84, 2.86, 2.87, 2.96, 3.0, 3.04, 3.1, 3.14, 3.3, 3.33, 3.41]}, "guest_Voronoi_volume_A3": 18.6, "largest_move_of_the_host_A": 0.12, "guest_Bader_charge_e": -0.46, "segregation_energy_eV": -0.73}}, {"form": "in place of Mo, 0.6 Å from the plane (the tightest site)", "such_places_per_nm2": 7.9, "r²SCAN": {"site_without_the_guest": {"neighbours": "10 Mo at a mean 2.78 Å", "Voronoi_volume_A3": 15.5}, "guest_to_neighbours_A": {"Mo": [2.56, 2.64, 2.73, 2.76, 2.78, 2.81, 2.92, 2.94, 2.96, 3.1, 3.14, 3.2]}, "guest_Voronoi_volume_A3": 16.3, "largest_move_of_the_host_A": 0.14, "guest_Bader_charge_e": -0.8, "segregation_energy_eV": -0.53}}, {"form": "in place of Mo, 1.7 Å from the plane", "such_places_per_nm2": 7.9, "r²SCAN": {"site_without_the_guest": {"neighbours": "9 Mo at a mean 2.78 Å", "Voronoi_volume_A3": 16.4}, "guest_to_neighbours_A": {"Mo": [2.59, 2.69, 2.73, 2.78, 2.79, 2.89, 2.91, 2.91, 2.93, 3.08, 3.22]}, "guest_Voronoi_volume_A3": 17.0, "largest_move_of_the_host_A": 0.16, "guest_Bader_charge_e": -0.64, "segregation_energy_eV": -0.4}}, {"form": "in place of Mo, 2.3 Å from the plane", "such_places_per_nm2": 7.9, "r²SCAN": {"site_without_the_guest": {"neighbours": "11 Mo at a mean 2.84 Å", "Voronoi_volume_A3": 16.2}, "guest_to_neighbours_A": {"Mo": [2.64, 2.71, 2.74, 2.76, 2.82, 2.86, 2.89, 2.92, 2.97, 3.15, 3.18, 3.2]}, "guest_Voronoi_volume_A3": 17.0, "largest_move_of_the_host_A": 0.12, "guest_Bader_charge_e": -0.61, "segregation_energy_eV": -0.39}}, {"form": "in place of Mo, 2.9 Å from the plane", "such_places_per_nm2": 7.9, "r²SCAN": {"site_without_the_guest": {"neighbours": "14 Mo at a mean 2.90 Å", "Voronoi_volume_A3": 15.5}, "guest_to_neighbours_A": {"Mo": [2.73, 2.75, 2.75, 2.76, 2.81, 2.82, 2.84, 2.86, 2.92, 3.06, 3.09, 3.14, 3.14, 3.21]}, "guest_Voronoi_volume_A3": 16.1, "largest_move_of_the_host_A": 0.1, "guest_Bader_charge_e": -0.61, "segregation_energy_eV": -0.12}}, {"form": "in place of Mo, 3.5 Å from the plane", "such_places_per_nm2": 7.9, "r²SCAN": {"site_without_the_guest": {"neighbours": "14 Mo at a mean 2.92 Å", "Voronoi_volume_A3": 15.9}, "guest_to_neighbours_A": {"Mo": [2.72, 2.75, 2.76, 2.81, 2.83, 2.9, 2.9, 2.95, 2.95, 3.06, 3.07, 3.19, 3.26, 3.29]}, "guest_Voronoi_volume_A3": 16.8, "largest_move_of_the_host_A": 0.29, "guest_Bader_charge_e": -0.61, "segregation_energy_eV": -0.06}}], "lowest_form": {"segregation_energy_eV": {"r²SCAN": -0.73, "PBEsol": -0.68, "RPBE": -0.73}, "agreement": "The methods agree on the sign. In r²SCAN, PBEsol and RPBE the boundary binds the guest. They span 0.05 eV, or 7% of the largest."}, "cohesion": {"method": "The cell is parted at the weakest cut that was found for the clean boundary (others may be as weak) by 13 Å of vacuum, with a dipole correction, and relaxed. The change in the work of separation is the guest's energy on the faces less that in its lowest form at the boundary (Rice and Wang's measure), so a positive one strengthens it and a negative one embrittles it. This is ideal brittle parting, with no plasticity, and it matters only as far as the guest gathers there. r²SCAN relaxed 3 of the potential's forms on the faces.", "lab_check": "This sort passed its lab check, of the sign of a guest's effect on cohesion in metals. Most of those measurements are loose, and the size of the change is unchecked.", "with_the_guest_in_its_lowest_form_on_or_just_under_either_face": {"form": "added, 0.8 Å beyond the outermost plane of a face", "r²SCAN": {"guest_to_neighbours_A": {"Mo": [2.73, 2.87, 2.88, 3.12, 3.17, 3.18]}, "largest_move_of_the_host_A": 0.07, "guest_Bader_charge_e": -0.31, "change_in_work_function_eV": -0.05, "segregation_energy_eV": -2.31}, "change_in_work_of_separation_eV_per_guest": {"r²SCAN": -1.58, "PBEsol": -1.48, "RPBE": -1.66}, "at_this_coverage": {"r²SCAN": {"J_m2": -0.25, "percent_of_the_clean_work": -5.5}}, "agreement": "The methods agree on the sign. In r²SCAN, PBEsol and RPBE it lowers the work of separation of the boundary. They span 0.18 eV, or 11% of the largest."}, "with_the_guest_left_where_that_cut_finds_it": {"form": "in place of Mo, in the outermost plane of a face", "r²SCAN": {"site_without_the_guest": {"neighbours": "10 Mo at a mean 2.85 Å"}, "guest_off_that_site_A": 0.4, "guest_to_neighbours_A": {"Mo": [2.82, 2.83, 2.85, 2.88, 2.94, 3.02, 3.09, 3.12, 3.31, 3.37]}, "largest_move_of_the_host_A": 0.19, "guest_Bader_charge_e": -0.5, "change_in_work_function_eV": 0.01, "segregation_energy_eV": -1.71}, "change_in_work_of_separation_eV_per_guest": {"r²SCAN": -0.98, "PBEsol": -0.97, "RPBE": -1.02}, "at_this_coverage": {"r²SCAN": {"J_m2": -0.16, "percent_of_the_clean_work": -3.4}}, "agreement": "The methods agree on the sign. In r²SCAN, PBEsol and RPBE it lowers the work of this parting, which isn't the easiest. They span 0.05 eV, or 5% of the largest."}}, "structure": {"about": "The lowest form at the boundary, relaxed in r²SCAN, in Å, from the guest outwards. The boundary is normal to z.", "cell": [[10.915, 0.0, 0.0], [-4.548, 9.276, 0.0], [0.0, 0.0, 25.211]], "atoms": "Ag 0.00 0.00 0.00; Mo -0.80 2.62 0.05; Mo 2.80 -0.06 -0.30; Mo -1.29 -2.19 1.27; Mo 1.48 -2.11 1.25; Mo -2.86 -0.10 -0.26; Mo 0.90 1.64 -2.29; Mo 0.76 -2.69 -1.09; Mo -0.47 -0.45 2.97; Mo -0.96 -0.84 -2.83; Mo 1.93 2.47 0.03; Mo -1.80 1.61 -2.26; Mo 1.23 1.98 2.39; Mo 1.76 -0.82 -2.80; Mo -1.49 1.99 2.37; Mo -1.96 -2.69 -1.07; Mo 2.26 -0.44 2.99; Mo -3.53 2.48 0.03; Mo -3.20 -0.43 2.98; Mo -0.01 4.20 -1.69; Mo 3.51 -2.67 -1.08; Mo 3.64 1.63 -2.29; Mo 0.45 -2.98 3.60; Mo -3.70 -0.82 -2.80; Mo -4.00 -2.16 1.27; Mo -0.02 0.95 -4.72; Mo -0.03 -3.33 -3.52; Mo 0.40 4.59 1.54; Mo 4.19 -2.15 1.27; Mo 0.42 1.32 4.82; Mo 3.97 1.96 2.37; Mo -2.28 -2.99 3.59; Mo -4.23 1.97 2.37; Mo 2.72 4.18 -1.66; Mo -2.74 4.19 -1.67; Mo -4.55 1.64 -2.30; Mo 4.51 -0.83 -2.83; Mo -2.34 4.62 1.57; Mo 5.42 -0.05 -0.25; Mo -0.94 3.45 -4.12; Mo -2.31 1.33 4.81; Mo 2.71 0.95 -4.72; Mo 2.70 -3.32 -3.51; Mo -2.74 0.95 -4.72; Mo -2.77 -3.33 -3.51; Mo 0.87 -1.54 -5.32; Mo -0.52 3.83 4.11; Mo 3.17 -2.99 3.59; Mo 1.79 3.45 -4.13; Mo 1.33 -1.18 5.43; Mo -1.40 -1.18 5.42; Mo 3.13 4.58 1.56; Mo 4.99 -0.44 2.98; Mo -1.86 -1.54 -5.31; Mo 3.15 1.32 4.82; Mo 2.21 3.83 4.11; Mo -3.25 3.83 4.11; Mo -3.66 3.44 -4.12; Mo 3.59 -1.54 -5.32; Mo -6.25 2.50 0.04; Mo 6.22 -2.69 -1.07; Mo 4.06 -1.18 5.43; Mo -4.12 -1.18 5.43; Mo -5.04 4.60 1.55; Mo -0.47 -3.68 6.03; Mo -5.47 4.18 -1.68; Mo -5.04 1.32 4.82; Mo 0.86 2.74 -6.58; Mo -4.59 -1.54 -5.32; Mo -0.95 0.23 -7.18; Mo 5.43 -3.33 -3.52; Mo -0.93 -4.05 -5.98; Mo -5.47 0.94 -4.73; Mo -0.48 0.59 7.29; Mo -1.87 2.74 -6.58; Mo 1.78 0.23 -7.18; Mo 2.25 -3.68 6.03; Mo 1.32 3.10 6.62; Mo -1.41 3.11 6.62; Mo 1.80 -4.05 -5.99; Mo 5.91 -2.99 3.60; Mo 2.25 0.59 7.29; Mo -3.20 -3.68 6.03; Mo 3.59 2.74 -6.58; Mo -3.21 0.59 7.29; Mo -3.67 0.23 -7.18; Mo -0.04 -2.27 -7.79; Mo 0.40 -1.89 7.88; Mo -5.97 3.83 4.11; Mo -6.40 3.45 -4.12; Mo -4.14 3.11 6.62; Mo -2.33 -1.89 7.88; Mo -4.60 2.74 -6.58; Mo 4.51 0.23 -7.18; Mo 4.53 -4.06 -5.99; Mo 2.70 -2.27 -7.80; Mo -2.76 -2.27 -7.80; Mo 4.98 -3.68 6.03; Mo 3.13 -1.89 7.88; Mo 4.98 0.59 7.29; Mo -0.07 2.04 -9.01; Mo 0.42 2.37 9.10; Mo 2.66 2.05 -9.01; Mo 1.32 -4.40 8.48; Mo -2.79 2.04 -9.01; Mo -1.40 -4.40 8.49; Mo -0.92 4.50 -8.50; Mo 0.86 -0.50 -9.62; Mo -2.31 2.37 9.10; Mo 5.42 -2.27 -7.80; Mo 1.81 4.50 -8.50; Mo -1.87 -0.51 -9.63; Mo 1.35 -0.13 9.80; Mo -1.38 -0.13 9.80; Mo 3.15 2.37 9.10; Mo 5.86 -1.89 7.88; Mo -6.87 3.11 6.62; Mo 7.26 -4.05 -5.99; Mo 3.58 -0.50 -9.63; Mo -3.65 4.50 -8.50; Mo 4.05 -4.40 8.48; Mo 4.08 -0.13 9.80; Mo -4.10 -0.13 9.80; Mo -0.52 -2.59 10.31; Mo -5.04 2.37 9.10; Mo -0.84 -2.91 -10.24; Mo -4.60 -0.50 -9.63; Mo -5.52 2.04 -9.01; Mo 1.88 -2.91 -10.24; Mo 2.21 -2.59 10.31; Mo -3.25 -2.59 10.31; Mo -3.57 -2.91 -10.24; Mo -1.08 1.19 -11.34; Mo 1.65 1.19 -11.34; Mo -6.38 4.50 -8.50; Mo 4.61 -2.91 -10.24; Mo -0.39 1.73 11.54; Mo 0.88 3.74 -11.06; Mo 6.78 -4.40 8.48; Mo 4.94 -2.59 10.31; Mo 1.31 4.14 10.93; Mo -1.42 4.14 10.93; Mo -1.85 3.74 -11.06; Mo 2.34 1.73 11.54; Mo -3.81 1.19 -11.34; Mo -3.12 1.73 11.54; Mo 4.38 1.19 -11.34; Mo 3.61 3.74 -11.06; Mo 0.43 -0.90 12.36; Mo -4.15 4.14 10.93; Mo -4.58 3.74 -11.06; Mo -2.30 -0.90 12.36; Mo 3.15 -0.90 12.36; Mo -5.85 1.73 11.54; Mo 1.19 -3.45 -12.57; Mo -1.54 -3.45 -12.57; Mo -6.87 4.13 10.93; Mo 3.92 -3.45 -12.57; Mo 5.88 -0.90 12.36; Mo 6.65 -3.45 -12.57"}, "run_times": ["relaxations with the learned potential PET-MAD, which propose the guest's sites, 3 runs (128 to 160 atoms): 93 to 146 s each on 16 vCPUs (AMD EPYC).", "r²SCAN relaxation, 12 runs (128 to 160 atoms): 177 to 1,353 s each on 8 vCPUs (AMD EPYC, Intel Xeon).", "r²SCAN single point, with a search for lower electronic states, in the DFT code, 8 runs (128 to 160 atoms): 340 to 2,544 s each on 16 vCPUs (AMD EPYC, Intel Xeon).", "r²SCAN single point, with a search for lower electronic states, in the DFT code, 2 runs (128 to 160 atoms): 37 to 69 s each on one H200.", "PBEsol stresses of the perfect crystal, for its lattice, in the DFT code (1 atoms): 5 s on 16 vCPUs (AMD EPYC).", "PBEsol single point, with a search for lower electronic states, in the DFT code, 3 runs (128 to 160 atoms): 274 to 886 s each on 16 vCPUs (AMD EPYC, Intel Xeon).", "PBEsol single point, with a search for lower electronic states, in the DFT code (128 atoms): 21 s on one H200.", "RPBE stresses of the perfect crystal, for its lattice, in the DFT code (1 atoms): 4 s on 16 vCPUs (AMD EPYC).", "RPBE single point, with a search for lower electronic states, in the DFT code, 3 runs (128 to 160 atoms): 205 to 1,181 s each on 16 vCPUs (AMD EPYC, Intel Xeon, Intel Xeon 6975P-C).", "RPBE single point, with a search for lower electronic states, in the DFT code, 4 runs (128 to 161 atoms): 17 to 40 s each on one H100.", "PBEsol single point, with a search for lower electronic states, in the DFT code, 3 runs (160 to 161 atoms): 23 to 33 s each on one H100.", "r²SCAN relaxation (160 atoms): 354 s on 16 vCPUs (AMD EPYC).", "r²SCAN relaxation, 4 runs (160 to 161 atoms): 21 to 28 s each on one H100.", "r²SCAN single point, with a search for lower electronic states, in the DFT code, 2 runs (160 to 161 atoms): 82 to 85 s each on one H100."]}